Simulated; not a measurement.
{"material": "amorphous La₄₆Si₄₁Sr₈Y₅ oxynitride with 15% N", "family": "silicate, aluminate and oxynitride glasses", "design": {"Al": 0, "Mg": 0, "Sr": 8, "La": 46, "Y": 5, "Sc": 0, "Ta": 0, "Ti": 0, "nitrogen": 15}, "nominal_atomic_percent": {"La": 18.05, "Si": 16.09, "Sr": 3.14, "Y": 1.96, "O": 51.65, "N": 9.12}, "method": "One small cell of this glass, which a learned potential quenched from the melt. r²SCAN in the DFT code relaxed the atoms without spin, in a cell whose volume the potential had set, and HSE06 was run on the result. A gap lies between a cell's highest filled and lowest empty levels at Γ, so tail and defect states count. The formation energy is from the elements' crystals and O₂ and N₂ molecules, with no correction. The quench is many orders of magnitude faster than any real melt's, and the glass has no hydrogen or pores, so a deposited film may be denser or lighter. This composition may crystallise, unmix or lose nitrogen when it is really melted.", "check_against_measurements": "None of these values has been checked against measurements.", "atoms_in_the_cell": {"La": 14, "N": 8, "O": 40, "Si": 13, "Sr": 2, "Y": 2}, "shows_crystalline_order": false, "formation_energy_ev_per_atom": -3.023, "r2scan_gap_ev": 3.428, "hse06_gap_ev": 4.398, "relaxation": {"converged": true, "steps": 10, "energy_change_ev": -0.167, "largest_force_left_ev_per_angstrom": 0.051}, "structure_from_the_learned_potential": {"cubic_cell_side_angstrom": 10.562, "positions_angstrom": {"La": [[10.547, 1.373, 5.472], [4.874, 5.025, 7.086], [8.928, 1.998, 1.843], [5.482, 3.937, 3.176], [2.656, 1.303, 7.878], [6.896, 7.458, 4.49], [8.346, 4.413, 6.154], [6.311, 0.632, 4.628], [3.196, 4.532, 10.293], [3.032, 9.618, 0.692], [5.506, 9.302, 7.904], [3.167, 8.621, 4.879], [5.712, 7.111, 0.923], [9.729, 8.348, 6.879]], "N": [[1.778, 7.017, 3.257], [10.042, 7.718, 9.31], [8.667, 9.995, 5.415], [7.646, 8.65, 8.59], [4.539, 2.954, 8.215], [7.978, 6.046, 10.361], [2.457, 5.479, 7.682], [7.605, 9.608, 2.953]], "O": [[10.309, 4.606, 7.655], [5.399, 6.06, 9.318], [10.19, 8.574, 3.522], [2.16, 7.814, 9.2], [7.806, 0.347, 0.475], [8.065, 8.323, 0.713], [9.006, 4.257, 1.447], [6.112, 5.237, 5.112], [4.856, 0.737, 6.735], [4.316, 2.072, 4.197], [5.992, 4.203, 0.35], [3.406, 7.017, 0.949], [3.421, 2.387, 0.856], [7.151, 4.444, 8.275], [9.202, 2.27, 10.005], [3.318, 4.855, 2.384], [6.586, 2.588, 6.174], [6.736, 1.147, 8.423], [1.586, 3.31, 8.902], [3.872, 10.433, 9.287], [4.527, 7.085, 3.258], [1.936, 2.003, 3.087], [5.682, 9.451, 0.948], [0.889, 8.224, 1.004], [5.454, 9.038, 5.35], [1.079, 5.759, 10.489], [9.969, 0.524, 3.305], [1.428, 0.651, 0.766], [1.602, 3.19, 6.264], [8.592, 6.672, 5.784], [6.726, 2.14, 2.679], [3.459, 10.321, 3.118], [3.982, 7.552, 7.175], [0.912, 3.272, 1.132], [9.573, 3.261, 4.539], [7.206, 6.029, 2.452], [0.036, 0.459, 7.649], [9.841, 6.493, 2.085], [1.53, 7.93, 6.582], [2.302, 0.502, 5.293]], "Si": [[8.495, 5.766, 1.482], [3.041, 1.115, 3.948], [1.338, 4.215, 7.501], [2.466, 7.164, 7.682], [8.433, 7.713, 9.742], [1.919, 2.038, 1.392], [0.409, 7.612, 2.48], [0.853, 7.321, 10.128], [6.689, 5.048, 9.681], [9.092, 9.794, 3.786], [7.285, 9.648, 1.313], [3.186, 6.483, 2.502], [5.71, 1.988, 7.434]], "Sr": [[5.626, 1.687, 0.03], [0.825, 4.426, 3.326]], "Y": [[10.194, 4.103, 9.94], [8.772, 0.51, 8.955]]}}, "structure_relaxed_by_dft": {"cubic_cell_side_angstrom": 10.562, "positions_angstrom": {"La": [[10.535, 1.4, 5.446], [4.87, 4.969, 7.094], [8.907, 2.042, 1.829], [5.482, 3.938, 3.167], [2.638, 1.297, 7.858], [6.89, 7.443, 4.477], [8.354, 4.43, 6.142], [6.287, 0.621, 4.609], [3.183, 4.512, 10.301], [3.044, 9.633, 0.699], [5.52, 9.293, 7.886], [3.168, 8.627, 4.891], [5.738, 7.144, 0.93], [9.712, 8.386, 6.856]], "N": [[1.766, 7.023, 3.229], [10.046, 7.62, 9.286], [8.657, 10.02, 5.405], [7.67, 8.63, 8.55], [4.563, 2.908, 8.281], [7.951, 6.05, 10.381], [2.443, 5.473, 7.686], [7.585, 9.578, 2.954]], "O": [[10.318, 4.54, 7.624], [5.348, 5.964, 9.405], [10.238, 8.659, 3.514], [2.159, 7.808, 9.203], [7.809, 0.376, 0.486], [8.063, 8.353, 0.669], [9.111, 4.311, 1.472], [6.103, 5.222, 5.11], [4.837, 0.721, 6.731], [4.278, 2.134, 4.216], [6.089, 4.106, 0.398], [3.442, 7.053, 0.952], [3.44, 2.347, 0.885], [7.168, 4.457, 8.298], [9.198, 2.294, 10.001], [3.31, 4.879, 2.358], [6.564, 2.598, 6.204], [6.742, 1.081, 8.397], [1.583, 3.302, 8.924], [3.879, 10.413, 9.317], [4.501, 7.084, 3.288], [1.903, 1.99, 3.088], [5.693, 9.475, 0.951], [0.878, 8.245, 0.975], [5.437, 9.014, 5.363], [1.104, 5.757, 10.542], [9.896, 0.581, 3.285], [1.416, 0.635, 0.783], [1.67, 3.137, 6.317], [8.599, 6.679, 5.741], [6.743, 2.138, 2.752], [3.52, 10.371, 3.109], [3.981, 7.539, 7.19], [0.946, 3.265, 1.089], [9.583, 3.316, 4.526], [7.207, 5.996, 2.453], [10.536, 0.457, 7.622], [9.792, 6.578, 2.115], [1.531, 7.941, 6.588], [2.309, 0.489, 5.279]], "Si": [[8.501, 5.78, 1.491], [3.039, 1.138, 3.948], [1.353, 4.187, 7.509], [2.461, 7.159, 7.676], [8.442, 7.698, 9.716], [1.924, 2.024, 1.397], [0.404, 7.666, 2.468], [0.862, 7.303, 10.126], [6.682, 4.996, 9.72], [9.067, 9.826, 3.783], [7.299, 9.663, 1.312], [3.183, 6.501, 2.485], [5.703, 1.952, 7.443]], "Sr": [[5.616, 1.658, 0.002], [0.763, 4.476, 3.229]], "Y": [[10.177, 4.13, 9.897], [8.796, 0.508, 8.963]]}}, "run_times": ["a learned potential's quench at 7 K/ps in LAMMPS, 4 melts to a run, 4 runs (400 to 403 atoms): 3,543 to 4,471 s each on 4 vCPUs (AMD EPYC).", "a learned potential's quench of 6 small cells in LAMMPS (79 atoms): 198 s on 4 vCPUs (AMD EPYC).", "r²SCAN relaxation, 6 runs (79 atoms): 32 to 68 s each on 16 vCPUs (AMD EPYC, Intel Xeon).", "r²SCAN single point, 6 runs (79 atoms): 7 to 18 s each on 16 vCPUs (AMD EPYC, Intel Xeon).", "HSE06 single point, 6 runs (79 atoms): 20 to 31 s each on 16 vCPUs (AMD EPYC)."]}